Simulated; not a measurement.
{"formula": "Sr2AuGa7", "space_group": "P4mm", "property": "orbital make-up of the electronic states", "method": {"name": "r²SCAN, with Löwdin's projections of the states", "program": "our DFT code", "known_error": "In our tests on 61 crystals, our DFT code and VASP agreed within 0.05 eV on a centre and 1 point on a share nine times in ten, but another choice of orbitals often changes a share by 10 to 60% of itself, and typically moves a centre by 0.1 eV, or by 0.3 for an early metal's d and 0.7 for a metal's p."}, "notes": ["Our DFT code projects the states on free atoms' orbitals, made orthogonal by Löwdin's method, and our own script averages over energy, so counts and shares are approximate.", "A shell's centre is the mean energy of the middle 80% of its filled states, over all its element's atoms, and its marks are the means around their 10% and 90% points. Its count includes its share of the bonds, so a formally empty shell has one too.", "Energies are from the Fermi level, and states are counted down to −12 eV, or −17 for Ga 4s and Ga 4p. A shell may have gaps between its marks, so its centre is a mean and needn't be a level. Weight in a distant band can pull a mark far out, and the centre too.", "Densities of states are of both spins, and are converged to about 5%, except beside narrow peaks and in dips. Those at the Fermi level are averaged over about 0.1 eV, so beside a steep edge they take in its tail.", "The rest of the states lies in shells that aren't named, such as most elements' outer s, or in no orbital, as between the atoms. Most metals' empty p shells aren't projected on, so their neighbours' counts and shares take in part of that weight.", "The empty d shell of Sr is projected on for the shares, and not for the counts.", "The d shell of Sr is wide enough to take in part of the neighbours' states, so its weight at the Fermi level can be too high.", "These states are calculated without spin–orbit coupling, which would split Au 5d."], "structure": {"cell": {"a": 4.364, "c": 11.019}, "sites": [["Sr", "1a", 0, 0, 0], ["Sr", "1b", 0.5, 0.5, 0.5017], ["Au", "1a", 0, 0, 0.3814], ["Ga", "1a", 0, 0, 0.6148], ["Ga", "1b", 0.5, 0.5, 0.113], ["Ga", "1b", 0.5, 0.5, 0.8831], ["Ga", "2c", 0.5, 0, 0.2485], ["Ga", "2c", 0.5, 0, 0.7507]], "relaxed_in": "r²SCAN", "starting_structure": "a guess, made by putting other elements into another crystal's structure, and relaxing or resizing it with learned potentials"}, "values": {"filled_shells": {"Au 5d": {"electrons_per_atom": 9.6, "centre_eV": -5.2, "lower_mark_eV": -6.2, "upper_mark_eV": -3.9}, "Ga 4s": {"electrons_per_atom": 1.1, "centre_eV": -6.4, "lower_mark_eV": -9.8, "upper_mark_eV": -1.9}, "Ga 4p": {"electrons_per_atom": 2.3, "centre_eV": -3.3, "lower_mark_eV": -8.0, "upper_mark_eV": -0.7}}, "states_at_the_fermi_level_per_eV_per_atom": 0.29, "mean_states_per_eV_per_atom_in_ranges_from_the_fermi_level": {"−1.5 to 0 eV": 0.38, "−0.3 to 0 eV": 0.32, "0 to 0.3 eV": 0.27, "0 to 1.5 eV": 0.25}, "shares_at_the_fermi_level_percent": {"Ga 4p": 64, "Sr 4d": 16, "Ga 4s": 12, "Au 5d": 3, "the rest": 5}, "states_at_the_fermi_level_per_eV_per_atom_of_its_element": {"Sr 4d": 0.23, "Au 5d": 0.086, "Ga 4s": 0.047, "Ga 4p": 0.26}}, "ground_state": {"method": "r²SCAN", "program": "our DFT code", "energy_above_hull_meV_per_atom": 1, "magnetic_order": "none"}, "notes_on_the_results": {"notes": ["Within 1.5 eV of the Fermi level the density of states, per eV and atom and averaged over about 0.1 eV, is highest (0.54) at the lower end of that range. Within 1.5 eV of the Fermi level it is lowest (0.16) at +0.75 eV."]}, "run_times": {"this_property": ["Our DFT code, r²SCAN single point with density of states, 2 runs (10 atoms, 256 k-points, 1,350-point k-mesh for the density of states): 27 to 51 s each on 16 vCPUs.", "Of these, the runs added for the analysis of the shells (methods run: r²SCAN) used 7.2 vCPU-minutes.", "Of these, the runs added for the analysis of the Fermi level (methods run: r²SCAN) used 14 vCPU-minutes.", "A calculation may also rest on runs that weren't added for it."]}}